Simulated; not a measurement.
{"material": "P4₂/mnm MoO₂(001) on P2₁/c LaVO₄(001)", "family": "metals on semiconductors and insulators", "design": {"substrate": "LaVO4", "film": "MoO2 P4_2/mnm", "fit": 1}, "method": "One abrupt interface between two stoichiometric slabs in vacuum, at 0 K, with the film strained to the substrate. Indices are on the axes of each space group's standard setting. Each crystal was relaxed beforehand in r²SCAN+rVV10 in VASP. The learned potential PET-MAD ranked its faces and endings, and with D3 chose the arrangement, and but for magnetic metals and some other magnets set the film's thinning and inner displacements and each slab's far face, which DFT holds as they are. r²SCAN+rVV10 in our DFT code (PAW, 480 eV, dipole correction) relaxed up to 6 Å on each side of the interface, and the same atoms of each slab alone, for up to three pairs of endings. The values are those of the pair with the highest work of separation less the cost of its two cuts, which is the potential's less what the bare slabs gain in DFT. Band edges are those of the unstrained bulk crystals in HSE06, plus any spin–orbit shift from r²SCAN in VASP, lined up by the atoms' potentials in each slab's middle, and followed to the interface along any field there.", "check_against_measurements": {"summary": "The barriers were compared with published measurements on 249 pairs, whatever face was measured and with a pair's two barriers related by its measured gap, and were 0.45 eV off for electrons and 0.53 for holes (root mean square), with the largest misses on wide gaps. Their differences between two substrates under one metal beat predicting none, though for electrons only narrowly without the gaps of over 5 eV, but those between two metals on one substrate didn't: they were 0.44 eV off against 0.38, though 70% of those measured at 0.2 eV or more had the right sign. The works were compared with those of 62 pairs, mostly from liquid drops on ceramics or glass and then raised by 28% (the median by which the solid metals' calculated surface energies exceed their liquids' measured surface tensions), and were 0.76 J/m² too high on average, most of all on nitrides, SiC and diamond, and their differences were worse than predicting none (1.04 against 0.54 J/m²). The dipole is unchecked. Where two metals' barriers were calculated to differ by 0.65 eV or more, the measured difference was typically a third of that, so a ranking of metals is the calculation's, and may not hold in real contacts. The 25 electron barriers that were calculated at 0.6 eV or less, with 1.5 eV or more for holes, were 0.5 eV too low on average. About a fifth of the library was added after this comparison: most of its magnets, ordered alloys and semimetals, every crystal of over 24 atoms, and those with Pr, Nd or a noble gas. Eleven electron barriers with those metals, seven of them Cr's, were then 0.77 eV off, or 0.43 without Cr on BN, which was 2.2 eV too low. Three more were stopped unfinished.", "properties": {"electron barrier": {"bar": "missed, with an error in a change of substrate of 0.63 eV, against a bar of 0.40 and 1.31 for predicting no change", "least_change_taken_as_resolved": "0.65 eV"}, "hole barrier": {"bar": "missed, with an error in a change of substrate of 0.80 eV, against a bar of 0.40 and 1.71 for predicting no change", "least_change_taken_as_resolved": "0.8 eV"}}, "failed": {"a barrier's change between two metals on one substrate": "an error of 0.44 eV, against a bar of 0.40 and 0.38 for predicting no change", "work of separation": "an error in a change of 1.04 J/m², against a bar of 0.45 and 0.54 for predicting no change"}}, "known_limit": "Against measurements of liquid metals on crystals with a gap, this method's works of separation did worse than predicting no change. They are those of ideal, clean faces, and can be many times the measured ones, above all on diamond, SiC and nitrides.", "warnings": ["MoO₂ is taken to have no magnetic order, and so has no spin here, whether or not r²SCAN would give it a moment.", "Nothing tests how far the two crystals would react in time, or whether this interface could be grown. Other faces, endings or oxygen contents can give very different values."], "caution": "Some of these results are doubtful; see the notes after them.", "substrate": {"formula": "LaVO4", "space_group": "P2_1/c", "lattice_lengths_A": [6.707, 7.258, 8.361], "face": "(001)", "cells_in_the_ending": 1, "outer_planes_before_relaxing": "O, O₂ at 0.7 Å, LaV at 1.3 Å, LaO₂ at 1.6 Å", "on_the_relaxed_bare_face": "each element's outermost atom lies at a depth of 0.0 Å for O, 1.0 Å for V and 1.4 Å for La", "hse06_gap_eV": 5.12, "r2scan_rvv10_gap_without_spin_orbit_coupling_eV": 3.9, "spin_orbit_coupling_included": true, "bare_ionisation_energy_eV": 8.5, "bare_electron_affinity_eV": 3.38}, "film": {"formula": "MoO2", "space_group": "P4_2/mnm", "lattice_lengths_A": [4.912, 4.912, 2.706], "face": "(001)", "cells_in_the_ending": 1, "outer_planes_before_relaxing": "MoO₂, MoO₂ at 1.4 Å, MoO₂ at 2.7 Å", "on_the_relaxed_bare_face": "each element's outermost atom lies at a depth of 0.0 Å for O and 1.3 Å for Mo", "note": "The lattice lengths are the unstrained crystal's, and the bare levels the strained film's.", "bare_work_function_eV": 5.44}, "fit": "2 cells of MoO₂(001) on 1 of LaVO₄(001), with [1-10] along [100], in 48.7 Å² and 126 atoms; the film is strained by +4.5% and −3.5% in the plane and +0.6% along its normal", "values": {"electron_barrier_eV": 1.43, "hole_barrier_eV": 3.68, "work_of_separation_J_per_m2": 1.18, "shortest_distance_across_A": 1.76, "interface_dipole_eV": 0.62}, "standard_errors": {}, "definitions": {"electron_barrier_eV": "The substrate's conduction edge less the Fermi level.", "hole_barrier_eV": "The Fermi level less the substrate's valence edge.", "work_of_separation_J_per_m2": "The energy to part the interface into two relaxed slabs, with the film still strained.", "shortest_distance_across_A": "The shortest distance between an atom of the substrate and one of the film.", "interface_dipole_eV": "How far joining raises the film's levels against the substrate's, from where a common vacuum level puts them."}, "search": ["the learned potential PET-MAD, with D3's dispersion, relaxed 32 placings, and has a work of separation of 1.24 J/m² for this one", "LaVO₄ ends, before relaxing and in one cell of its face, in O, O₂ at 0.7 Å, LaV at 1.3 Å, LaO₂ at 1.6 Å", "MoO₂ ends, before relaxing and in one cell of its face, in MoO₂, MoO₂ at 1.4 Å, MoO₂ at 2.7 Å"], "other_endings": [], "bonding": "shortest distance across 1.76 Å (O–V, the film's atom first); contacts within 1.17 times their covalent radii and 0.7 Å of both atoms' shortest: O–V 2.1 per nm² at 1.76 Å, Mo–O 8.2 per nm² at 1.96–2.21 Å, O–La 4.1 per nm² at 2.43–2.55 Å", "structure": {"cell_A": [[6.707, 0.0, 0.0], [0.0, 7.258, 0.0], [0.0, 0.0, 46.08]], "symbols": "O O O V La O O La V O O O O O O V La O O La V O O O O O O V La O O La V O O O O O O V La O O La V O O O O O O V La O O La V O O O O O O V La O O La V O O O Mo O O Mo O O Mo O O Mo O O Mo O O Mo O O Mo O O Mo O O Mo O O Mo O O Mo O O Mo O O Mo O O Mo O O Mo O O Mo O O Mo O O Mo O O", "substrate_atoms": 72, "positions_from_the_learned_potential_A": [[3.8, 4.62, 7.06], [1.44, 6.18, 7.73], [3.35, 1.46, 7.65], [2.48, 4.87, 8.1], [5.76, 4.83, 8.47], [5.64, 7.22, 8.51], [1.3, 3.58, 8.28], [1.19, 1.17, 8.82], [4.46, 1.19, 8.85], [3.42, 5.19, 9.51], [5.48, 2.53, 9.25], [3.44, 0.88, 10.19], [1.07, 6.58, 10.47], [5.73, 4.8, 11.0], [0.88, 2.12, 11.05], [6.68, 6.09, 11.65], [3.28, 6.14, 11.74], [3.14, 3.65, 11.98], [5.53, 0.03, 12.06], [5.34, 2.5, 12.14], [1.96, 2.45, 12.33], [1.05, 5.65, 12.87], [2.9, 1.13, 12.89], [0.87, 2.86, 13.55], [5.29, 4.4, 13.77], [3.26, 6.13, 14.43], [5.11, 1.61, 14.46], [4.22, 4.83, 15.02], [0.83, 4.77, 15.18], [0.66, 7.24, 15.32], [3.06, 3.61, 15.4], [2.89, 1.14, 15.54], [6.21, 1.2, 15.7], [5.31, 5.23, 16.26], [0.45, 2.5, 16.28], [5.13, 0.77, 16.94], [2.85, 6.49, 17.16], [0.82, 4.76, 17.82], [2.66, 2.02, 17.85], [1.77, 6.06, 18.4], [5.09, 6.12, 18.57], [4.92, 3.65, 18.71], [0.61, 0.02, 18.79], [0.44, 2.49, 18.93], [3.76, 2.43, 19.09], [2.86, 5.65, 19.65], [4.71, 1.13, 19.67], [2.68, 2.86, 20.33], [0.4, 4.4, 20.55], [5.08, 6.13, 21.21], [0.22, 1.61, 21.24], [6.0, 4.8, 21.8], [2.57, 4.72, 21.9], [2.32, 7.18, 22.11], [4.84, 3.58, 22.18], [4.63, 1.11, 22.17], [1.24, 1.18, 22.53], [0.28, 5.25, 23.09], [2.36, 2.35, 23.11], [6.66, 0.92, 23.65], [4.5, 6.68, 24.09], [2.63, 4.68, 24.36], [5.55, 3.94, 25.35], [3.24, 6.08, 25.07], [6.48, 6.67, 25.44], [1.04, 4.82, 26.67], [2.1, 0.07, 25.24], [2.96, 2.59, 25.89], [6.53, 3.54, 26.61], [3.77, 5.48, 26.61], [0.53, 1.91, 26.55], [4.69, 1.28, 26.52], [2.45, 5.18, 38.82], [2.46, 7.03, 39.01], [2.45, 3.35, 39.02], [2.45, 1.54, 37.62], [0.58, 1.55, 37.6], [4.33, 1.55, 37.59], [2.46, 5.18, 36.33], [2.45, 7.23, 36.32], [2.45, 3.14, 36.33], [2.45, 1.55, 35.08], [0.53, 1.55, 34.87], [4.38, 1.56, 34.87], [2.45, 5.18, 33.49], [2.46, 7.23, 33.49], [2.45, 3.14, 33.49], [2.45, 1.6, 32.02], [0.52, 1.59, 32.11], [4.38, 1.54, 32.12], [2.46, 5.3, 30.71], [2.4, 0.01, 30.76], [2.53, 3.2, 30.75], [2.45, 1.69, 29.49], [0.56, 1.65, 29.37], [4.32, 1.34, 29.33], [2.43, 5.4, 28.15], [2.28, 7.2, 28.16], [2.62, 3.19, 28.12], [5.81, 1.55, 38.82], [5.81, 3.4, 39.01], [5.81, 6.97, 39.02], [5.81, 5.17, 37.62], [3.93, 5.18, 37.6], [0.98, 5.18, 37.59], [5.81, 1.55, 36.33], [5.81, 3.6, 36.32], [5.81, 6.77, 36.33], [5.81, 5.18, 35.08], [3.88, 5.18, 34.87], [1.02, 5.19, 34.87], [5.81, 1.55, 33.49], [5.81, 3.61, 33.49], [5.81, 6.77, 33.49], [5.81, 5.14, 32.06], [3.88, 5.21, 32.12], [1.03, 5.16, 32.12], [5.8, 1.45, 30.68], [5.72, 3.54, 30.76], [5.87, 6.75, 30.75], [5.81, 5.11, 29.57], [3.94, 5.36, 29.36], [0.98, 5.06, 29.41], [5.81, 1.27, 28.11], [5.68, 3.54, 28.12], [6.03, 6.72, 28.05]], "relaxed_positions_A": [[3.8, 4.62, 7.06], [1.44, 6.18, 7.73], [3.35, 1.46, 7.65], [2.48, 4.87, 8.1], [5.76, 4.83, 8.47], [5.64, 7.22, 8.51], [1.3, 3.58, 8.28], [1.19, 1.17, 8.82], [4.46, 1.19, 8.85], [3.42, 5.19, 9.51], [5.48, 2.53, 9.25], [3.44, 0.88, 10.19], [1.07, 6.58, 10.47], [5.73, 4.8, 11.0], [0.88, 2.12, 11.05], [6.68, 6.09, 11.65], [3.28, 6.14, 11.74], [3.14, 3.65, 11.98], [5.53, 0.03, 12.06], [5.34, 2.5, 12.14], [1.96, 2.45, 12.33], [1.05, 5.65, 12.87], [2.9, 1.13, 12.89], [0.87, 2.86, 13.55], [5.29, 4.4, 13.77], [3.26, 6.13, 14.43], [5.11, 1.61, 14.46], [4.22, 4.83, 15.02], [0.83, 4.77, 15.18], [0.66, 7.24, 15.32], [3.06, 3.61, 15.4], [2.89, 1.14, 15.54], [6.21, 1.2, 15.7], [5.31, 5.23, 16.26], [0.45, 2.5, 16.28], [5.13, 0.77, 16.94], [2.85, 6.49, 17.16], [0.82, 4.76, 17.82], [2.66, 2.02, 17.85], [1.77, 6.06, 18.4], [5.09, 6.12, 18.57], [4.92, 3.65, 18.71], [0.61, 0.02, 18.79], [0.44, 2.49, 18.93], [3.76, 2.43, 19.09], [2.86, 5.65, 19.65], [4.71, 1.13, 19.67], [2.68, 2.86, 20.33], [0.4, 4.4, 20.55], [5.08, 6.13, 21.21], [0.22, 1.61, 21.24], [5.99, 4.79, 21.8], [2.54, 4.72, 21.93], [2.31, 7.18, 22.14], [4.81, 3.56, 22.16], [4.62, 1.11, 22.19], [1.22, 1.19, 22.55], [0.27, 5.2, 23.08], [2.33, 2.39, 23.11], [6.64, 0.94, 23.65], [4.48, 6.81, 24.16], [2.64, 4.75, 24.37], [5.38, 4.0, 25.39], [3.19, 6.18, 25.1], [6.39, 6.95, 25.65], [0.93, 4.97, 26.66], [2.04, 0.17, 25.23], [2.85, 2.68, 25.87], [6.41, 3.68, 26.62], [3.72, 5.66, 26.65], [0.45, 2.04, 26.55], [4.57, 1.44, 26.57], [2.34, 5.41, 38.85], [2.34, 7.26, 39.04], [2.34, 3.57, 39.05], [2.34, 1.77, 37.65], [0.46, 1.78, 37.62], [4.22, 1.78, 37.62], [2.34, 5.4, 36.36], [2.34, 7.46, 36.35], [2.34, 3.37, 36.35], [2.34, 1.78, 35.11], [0.42, 1.78, 34.9], [4.26, 1.79, 34.9], [2.34, 5.41, 33.52], [2.34, 7.46, 33.52], [2.34, 3.37, 33.52], [2.34, 1.8, 32.09], [0.4, 1.82, 32.11], [4.27, 1.76, 32.12], [2.34, 5.51, 30.84], [2.27, 0.19, 30.82], [2.41, 3.39, 30.83], [2.37, 1.91, 29.59], [0.49, 1.85, 29.39], [4.18, 1.5, 29.35], [2.34, 5.51, 28.14], [2.15, 7.27, 28.17], [2.52, 3.4, 28.17], [5.69, 1.78, 38.85], [5.69, 3.63, 39.04], [5.69, 7.2, 39.05], [5.69, 5.4, 37.65], [3.81, 5.41, 37.62], [0.86, 5.41, 37.62], [5.69, 1.78, 36.36], [5.69, 3.83, 36.35], [5.69, 6.99, 36.35], [5.69, 5.41, 35.11], [3.77, 5.41, 34.9], [0.91, 5.42, 34.9], [5.69, 1.78, 33.52], [5.69, 3.83, 33.52], [5.69, 7.0, 33.52], [5.69, 5.38, 32.07], [3.79, 5.43, 32.16], [0.88, 5.36, 32.16], [5.69, 1.79, 30.72], [5.62, 3.78, 30.78], [5.76, 6.97, 30.79], [5.71, 5.41, 29.59], [3.81, 5.49, 29.44], [0.9, 5.22, 29.47], [5.72, 1.55, 28.15], [5.57, 3.74, 28.17], [5.92, 6.92, 28.16]], "largest_force_eV_per_A": 0.067}, "notes_on_the_results": {"warnings": ["The joined cell has rearranged, moving an atom of O in LaVO₄ by 2.3 Å, and another search could end elsewhere.", "The crystals have begun to react or mix, and the values include that. These atoms have lost at least half of their shortest bonds to their own crystal, and are bonded to the other: 1 O of LaVO₄ (from V to Mo).", "Alone, the slab of MoO₂ has rearranged, moving an atom of O by 1.9 Å. Its bare levels are that slab's, and the work is measured against it."]}, "run_times": ["structure search with the learned potential PET-MAD and D3 (126 atoms): 382 s on 16 vCPUs (AMD EPYC).", "r²SCAN+rVV10 potentials and edges of a bulk crystal in our DFT code (24 atoms): 20 s on 16 vCPUs (AMD EPYC).", "HSE06 band edges of a bulk crystal in our DFT code (24 atoms): 9 s on 60 vCPUs (AMD EPYC).", "r²SCAN+rVV10 relaxation of a slab in our DFT code, 3 runs (54 to 126 atoms): 108 to 1,261 s each on 16 vCPUs (Intel Xeon).", "r²SCAN+rVV10 single point of a slab in our DFT code, 3 runs (54 to 126 atoms): 64 to 615 s each on 16 vCPUs (Intel Xeon)."]}